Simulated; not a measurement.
{"formula": "Ba3Rh2Au2", "space_group": "C2/m", "property": "magnetic ground state among collinear orders", "method": {"name": "r²SCAN", "program": "dft", "known_error": "On metals with no moment on V to Ni or in an f shell in our tests, it told rightly whether a magnet has a net moment or is an antiferromagnet in 4 of 7, gave moments to 7 of 18 that have no magnetic order, and made weak magnets' moments several times too large. Its competing phases and elements may have used any of our builds. Put on one zero, their energies agreed within 0.13 meV per atom in nine of ten, but about one magnetic run in fifty ended in another state."}, "notes": ["The moments are spins alone, and a site's is that within a sphere whose radius is about 0.4 of its atom's shortest bond.", "The values with spin–orbit coupling rest on a further run, with no atom moved and the spins started along c. All the others leave it out."], "caution": "Some of these results are doubtful; see the notes after them.", "values": {"magnetic_order": "antiferromagnetic", "kind_of_order_is_decided_in_this_method": false, "net_moment_μB_per_formula_unit": 0.0, "site_moments_μB": {"Rh": [0.29, -0.29]}, "with_spin_orbit": {"sizes_of_spin_moments_μB": {"Rh": 0.28}}, "without_it_on_the_same_k_points": {"sizes_of_spin_moments_μB": {"Rh": 0.28}}, "list_of_orders": [{"order": "the ground state's order (spins opposed in all of the Rh–Rh pairs at 5.44 Å and all at 7.27 Å)", "energy_meV_per_magnetic_atom": -2.9}, {"order": "spins opposed in all of the Rh–Rh pairs at 5.44 Å and none at 7.27 Å", "energy_meV_per_magnetic_atom": -2.3}, {"order": "spins opposed in none of the Rh–Rh pairs at 5.44 Å and all at 7.27 Å", "energy_meV_per_magnetic_atom": -0.5}, {"order": "parallel spins", "energy_meV_per_magnetic_atom": 0}]}, "structure": {"cell": {"a": 11.98, "b": 4.454, "c": 8.702, "beta": 115.21}, "sites": [["Ba", "2a", 0, 0, 0], ["Ba", "4i", 0.1835, 0, 0.6525], ["Rh", "4i", 0.2913, 0, 0.0508], ["Au", "4i", 0.4766, 0, 0.6774]], "relaxed_in": "r²SCAN", "starting_structure": "a guess, made by putting other elements into another crystal's structure, and relaxing or resizing it with learned potentials"}, "ground_state": {"method": "r²SCAN", "program": "dft", "energy_above_hull_meV_per_atom": 13}, "notes_on_the_results": {"notes": ["By their coarse meshes of k-points, the list's energies can be several meV off.", "The magnetic order is undecided, since the lowest states are too close to rank with confidence. One of them has a net moment of 0.4 μB per formula unit, and the values are for another. Spins are parallel out to 4.45 Å, and opposed in all of the Rh–Rh pairs at 5.44 Å and in all at 6.39 Å. The spins form alternating (1 0 −1) layers, 4.1 Å apart. DFT often gives a metal weak moments that the real one lacks, so this one's may not be real.", "This is the lowest state found from 13 collinear starts. The list's distances and energies, per Rh, are from rougher runs with fewer k-points, on the structure relaxed from parallel spins. With the full k-points, and relaxed only where that promised a gain, this state lies 2.7 meV per Rh below parallel spins. Relaxing this order promised next to no gain, so its structure is the one to which the parallel start relaxed. The list leaves out the state without moments, which lies at +14.1."]}}